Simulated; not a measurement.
{"property": "nucleation of a metal on a surface: a small cluster, flat against heaped", "metal": "Pt", "atoms": 2, "substrate": "monolayer WS₂", "series": ["Pt clusters on monolayer WS₂, by the number of atoms", "Clusters of 2 atoms on monolayer WS₂, by the metal", "Clusters of 2 Pt atoms, by the substrate"], "slab": "It's one free-standing layer. Its cell has 48 atoms.", "method": "Plane-wave PAW DFT, with a dipole correction, a 2×2 k-mesh and 0.03 eV of Gaussian smearing, from which the energies are extrapolated to none. r²SCAN+rVV10 (cutoff 570 eV) chose the structures. PBEsol (420 eV) and rev-vdW-DF2 (420 eV) relaxed those again wherever they give a value, with no wider search. Each of these has its own lattice constant. HSE06+D3(BJ) (420 eV) gives single points on r²SCAN+rVV10's structures. In the DFT code each final energy had a search for lower electronic states with collinear spins, which doesn't try every magnetic order. There is no spin–orbit, zero-point or thermal term, and no vibrations were calculated. The free atom is in each method's lowest state, which needn't be the real atom's.", "search": "The learned potentials PET-MAD-S v1.6.0 and PET-OMat-S v1.0.0 (with D3) and a third one relaxed 350 random, grown and altered starts, and any that split or came within 4.3 Å of its periodic image was dropped. r²SCAN+rVV10 at 450 eV on a 1×1 k-mesh shifted off Γ began to relax 15 of their low structures, and went on with 8, of which 3 had the full settings. A potential also chose some of the relaxations' steps, but every structure here ends on DFT's own forces (at most 0.06 eV/Å, or 0.08 in the other relaxed methods).", "definitions": "A cluster is heaped if an atom sits on top of others, or stands over 1.2 Å above one and clearly further from the slab, so an upright one counts. Any other is called flat, and can be tilted, puckered or even three-dimensional. Either may be a saddle. One under which a bond of the slab has parted counts apart, as reacted. Reactions, alloying and defects weren't searched for. But for their difference, the energies are of the lower of flat and heaped, and a positive binding is a gain.", "known_errors": "This method missed our own marks against measurements. In r²SCAN+rVV10, dimers' binding on metals had a median error of 47% (0.09 eV; always guessing the measured median gives 34%), too strong in 6 of 14, with the right sign in 10 of 11 changes over 0.1 eV. Lone atoms' binding, nearly all on metals, had a median error of 26% (0.53 eV; always guessing the measured median gives 15%), too strong in 21 of 26, with the right sign in 48 of 62 changes over 0.1 eV. Whether the flat cluster of six is the lower gave the observed wetting in 50 of 59 pairs, and wrongly said 'wets' in 9 and 'does not wet' in 0, while guessing that metals alone are wetted gets 50. No nitride, silica or passivated face was among these. A search of twice the effort from another seed, on 25 random pairs of this sort, ended over 0.1 eV lower for 8 of 129 structures and as much higher for 1 (by at most 1.2 eV, or 11% of that one's binding against free atoms). It found 6 forms that the first hadn't, and missed 3. With a denser mesh (and a metal one layer thicker) or a wider sheet, the binding per atom of 12 clusters of four against free atoms moved by at most 0.09 eV (2%). Heaped less flat moved by at most 0.11 eV (10% of its mean size), but for one case whose new search missed the lowest heap, by 2.0 eV.", "doubts": ["Some of these results are doubtful; see the notes after them."], "energies_eV": {"heaped less flat, for the whole cluster (positive if flat is lower)": {"r²SCAN+rVV10": 0.5, "PBEsol": 0.69, "rev-vdW-DF2": 0.52, "HSE06+D3(BJ)": 0.89}, "binding per atom, against lone adatoms": {"r²SCAN+rVV10": 0.27, "PBEsol": 0.16, "rev-vdW-DF2": 0.26, "HSE06+D3(BJ)": 0.21}, "binding of the last atom, against a lone adatom": {"r²SCAN+rVV10": 0.54, "PBEsol": 0.31, "rev-vdW-DF2": 0.51, "HSE06+D3(BJ)": 0.41}, "energy per atom over the bulk metal": {"r²SCAN+rVV10": 3.05, "PBEsol": 2.93, "rev-vdW-DF2": 2.86}, "binding per atom, against free atoms": {"r²SCAN+rVV10": 3.06, "PBEsol": 3.48, "rev-vdW-DF2": 3.05, "HSE06+D3(BJ)": 2.93}}, "agreement_on_the_sign": {"heaped less flat, for the whole cluster (positive if flat is lower)": "all 4 methods agree", "binding per atom, against lone adatoms": "all 4 methods agree"}, "structures_in_r²SCAN+rVV10": {"surface_cell_ang": [[12.68, 0.0], [6.34, 10.98]], "flat": {"shape": "a line", "raised_atoms": 0, "distances_between_neighbours_ang": [2.63], "each_atom's_nearest_in_the_slab_ang": ["S 2.15", "S 2.27, S 2.32, S 2.33"], "heights_over_the_clean_slab's_highest_atom_but_H_ang": [2.06, 1.26], "largest_move_of_a_slab_atom_but_H_ang": 0.15, "bader_charge_e": -0.06, "atoms'_Hirshfeld_moments_muB": [0.0, 0.0], "moment_of_the_cell_muB": 0.0, "highest_filled_and_lowest_empty_level_on_the_mesh_from_the_vacuum_eV": [-5.2, -4.05], "binding_within_the_cluster_lifted_off_and_frozen_eV": 2.92, "binding_of_that_frozen_cluster_to_the_slab_eV": 3.19, "distance_to_its_periodic_image_ang": 10.6, "atoms_from_its_middle_ang": ["Pt 1.08 0.64 0.40", "Pt -1.08 -0.64 -0.40"], "nearest_slab_atoms_ang": ["S 0.55 0.31 -1.66", "S -1.18 -2.63 -1.59", "S -2.85 0.28 -1.59", "W -1.17 -0.68 -3.18", "S 2.02 3.00 -1.67", "S 3.61 0.24 -1.66"]}, "heaped": {"shape": "a line", "raised_atoms": 1, "distances_between_neighbours_ang": [2.36], "each_atom's_nearest_in_the_slab_ang": ["S 4.21", "S 2.38, S 2.38, S 2.38"], "heights_over_the_clean_slab's_highest_atom_but_H_ang": [3.79, 1.43], "largest_move_of_a_slab_atom_but_H_ang": 0.12, "bader_charge_e": -0.05, "atoms'_Hirshfeld_moments_muB": [1.2, 0.5], "moment_of_the_cell_muB": 2.0, "highest_filled_and_lowest_empty_level_on_the_mesh_from_the_vacuum_eV": [-5.56, -4.84], "binding_within_the_cluster_lifted_off_and_frozen_eV": 3.66, "binding_of_that_frozen_cluster_to_the_slab_eV": 1.96, "distance_to_its_periodic_image_ang": 12.7, "atoms_from_its_middle_ang": ["Pt 0.00 0.00 1.18", "Pt 0.00 0.00 -1.18"], "nearest_slab_atoms_ang": ["S 1.68 0.97 -2.56", "S 0.00 -1.94 -2.56", "S -1.68 0.97 -2.56", "W 0.00 0.00 -4.09"]}}, "states_in_HSE06+D3(BJ)": {"flat": {"moment_of_the_cell_muB": 0.0, "highest_filled_and_lowest_empty_level_on_the_mesh_from_the_vacuum_eV": [-5.51, -3.7]}, "heaped": {"moment_of_the_cell_muB": 2.0, "highest_filled_and_lowest_empty_level_on_the_mesh_from_the_vacuum_eV": [-5.74, -4.44]}, "clean slab": {"band_edges_from_the_vacuum_on_a_3x3_mesh_through_Gamma_eV": [-6.12, -3.79]}, "D3's_part_of_heaped_less_flat_which_can_jump_with_coordination_eV": 0.35}, "lone_adatom": {"binding_against_the_free_atom_eV": {"r²SCAN+rVV10": 2.79, "PBEsol": 3.33, "rev-vdW-DF2": 2.79, "HSE06+D3(BJ)": 2.72}, "in_r²SCAN+rVV10": {"each_atom's_nearest_in_the_slab_ang": ["S 2.28, S 2.28, S 2.28"], "heights_over_the_clean_slab's_highest_atom_but_H_ang": [1.21], "largest_move_of_a_slab_atom_but_H_ang": 0.16, "bader_charge_e": 0.05, "atoms'_Hirshfeld_moments_muB": [0.0], "moment_of_the_cell_muB": 0.0, "highest_filled_and_lowest_empty_level_on_the_mesh_from_the_vacuum_eV": [-5.6, -3.89]}}, "free_atom's_unpaired_electrons": {"r²SCAN+rVV10": 2.0, "PBEsol": 2.0, "rev-vdW-DF2": 2.0, "HSE06+D3(BJ)": 2.0}, "bulk_metal_cohesive_energy_eV": {"r²SCAN+rVV10": 6.11, "PBEsol": 6.41, "rev-vdW-DF2": 5.9}, "clean_slab_in_r²SCAN+rVV10": {"band_edges_from_the_vacuum_on_a_3x3_mesh_through_Gamma_eV": [-5.95, -3.98]}, "notes_on_the_results": {"doubts": ["The program questioned the state or energy of the free atom in PBEsol (fractionally_occupied_shell) and the free atom in rev-vdW-DF2 (fractionally_occupied_shell)."]}, "run_times": ["relaxations with a learned potential, and not DFT, 6 runs (49 to 50 atoms): 1 to 11 s each on one shared H100.", "search for a cluster's structures on the learned potential PET-MAD-S v1.6.0, 2 runs (49 to 50 atoms): 75 to 120 s each on 8 vCPUs (Intel Xeon).", "search for a cluster's structures on the learned potential PET-OMat-S v1.0.0, 2 runs (49 to 50 atoms): 76 to 137 s each on 8 vCPUs (Intel Xeon).", "r²SCAN+rVV10 points of a first look at a cluster, in the DFT code, 8 runs (49 to 50 atoms): 54 to 205 s each on 8 vCPUs (AMD EPYC, AMD EPYC 9755, Intel Xeon).", "r²SCAN+rVV10 points of a first look at a cluster (first steps chosen on PET-MAD-S v1.6.0, corrected to them), in the DFT code, 5 runs (49 to 50 atoms): 80 to 156 s each on 8 vCPUs (AMD EPYC, Intel Xeon).", "r²SCAN+rVV10 points of a first look at a cluster (first steps chosen on PET-OMat-S v1.0.0, corrected to them), in the DFT code, 9 runs (49 to 50 atoms): 79 to 250 s each on 8 vCPUs (AMD EPYC, AMD EPYC 9755, Intel Xeon).", "r²SCAN+rVV10 points that relax a cluster (first steps chosen on PET-OMat-S v1.0.0, corrected to them), in the DFT code, 6 runs (49 to 50 atoms): 49 to 415 s each on 8 vCPUs (AMD EPYC, AMD EPYC 9755, Intel Xeon).", "r²SCAN+rVV10 points that relax a cluster, in the DFT code, 3 runs (49 to 50 atoms): 55 to 98 s each on 8 vCPUs (AMD EPYC 9755, Intel Xeon).", "r²SCAN+rVV10 points that relax a cluster, with the search for lower states, in the DFT code, 3 runs (49 to 50 atoms): 173 to 290 s each on 16 vCPUs (AMD EPYC, Intel Xeon).", "r²SCAN+rVV10 points that relax a cluster, with the search for lower states (first steps chosen on PET-OMat-S v1.0.0, corrected to them), in the DFT code (50 atoms): 538 s on 16 vCPUs (Intel Xeon).", "PBEsol points that relax a cluster, with the search for lower states, in the DFT code, 3 runs (49 to 50 atoms): 32 to 125 s each on 16 vCPUs (AMD EPYC, Intel Xeon 6975P-C).", "rev-vdW-DF2 points that relax a cluster, with the search for lower states, in the DFT code, 3 runs (49 to 50 atoms): 78 to 120 s each on 16 vCPUs (AMD EPYC, Intel Xeon).", "HSE06+D3(BJ) single point of a cluster on its slab, with the search for lower states, in the DFT code, 3 runs (49 to 50 atoms): 393 to 2,348 s each on 32 vCPUs (AMD EPYC, AMD EPYC 9755, Intel Xeon).", "r²SCAN+rVV10 single points of a cluster lifted off its slab, with the search for lower states, in the DFT code, 2 runs (2 atoms): 306 to 339 s each on 8 vCPUs (Intel Xeon).", "r²SCAN+rVV10 scan of a sheet's lattice constant in the DFT code (3 atoms): 13 s on 8 vCPUs (AMD EPYC).", "r²SCAN+rVV10 relaxation of a clean slab (48 atoms): 75 s on 16 vCPUs (AMD EPYC).", "test of whether clusters break a slab's bonds, on the learned potential PET-MAD-S v1.6.0 (52 atoms): 72 s on 4 vCPUs (AMD EPYC).", "test of whether clusters break a slab's bonds, on the learned potential PET-OMat-S v1.0.0 (52 atoms): 102 s on 4 vCPUs (AMD EPYC).", "drawing of a cluster's random starts, 14 runs (49 to 54 atoms): 1 to 6 s each on 4 vCPUs (AMD EPYC, Intel Xeon).", "PBEsol scan of a sheet's lattice constant in the DFT code (3 atoms): 12 s on 8 vCPUs (AMD EPYC).", "PBEsol relaxation of a clean slab, 2 runs (48 atoms): 8 to 68 s each on 16 vCPUs (AMD EPYC).", "rev-vdW-DF2 scan of a sheet's lattice constant in the DFT code (3 atoms): 23 s on 8 vCPUs (AMD EPYC).", "rev-vdW-DF2 relaxation of a clean slab, 2 runs (48 atoms): 11 to 86 s each on 16 vCPUs (AMD EPYC, Intel Xeon).", "r²SCAN+rVV10 single point of a clean slab, with the search for lower states, in the DFT code (48 atoms): 128 s on 16 vCPUs (AMD EPYC).", "r²SCAN+rVV10 states of a free atom in the DFT code (1 atoms): 323 s on 8 vCPUs (AMD EPYC).", "r²SCAN+rVV10 relaxation of a bulk metal in the DFT code (1 atoms): 10 s on 8 vCPUs (AMD EPYC).", "r²SCAN+rVV10 single point of a clean slab, for its band edges, in the DFT code (48 atoms): 8 s on one H200.", "PBEsol single point of a clean slab, with the search for lower states, in the DFT code (48 atoms): 32 s on 16 vCPUs (AMD EPYC).", "PBEsol states of a free atom in the DFT code (1 atoms): 16 s on 8 vCPUs (AMD EPYC).", "PBEsol relaxation of a bulk metal in the DFT code (1 atoms): 7 s on 8 vCPUs (AMD EPYC).", "rev-vdW-DF2 single point of a clean slab, with the search for lower states, in the DFT code (48 atoms): 40 s on 16 vCPUs (AMD EPYC).", "rev-vdW-DF2 states of a free atom in the DFT code (1 atoms): 41 s on 8 vCPUs (AMD EPYC).", "rev-vdW-DF2 relaxation of a bulk metal in the DFT code (1 atoms): 9 s on 8 vCPUs (AMD EPYC).", "HSE06+D3(BJ) single point of a clean slab, with the search for lower states, in the DFT code (48 atoms): 23 s on one H200.", "HSE06+D3(BJ) states of a free atom in the DFT code (1 atoms): 63 s on 8 vCPUs (AMD EPYC).", "HSE06+D3(BJ) single point of a clean slab, for its band edges, in the DFT code (48 atoms): 8 s on one H200."]}